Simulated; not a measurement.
{"series": "Selective deposition: MoO₂Cl₂ [dichlorodioxomolybdenum] on a layer of each inhibitor on bare Ru(0001)", "what_changes": "the inhibitor", "about": "These values are gathered from the members' own records, and the series may have further members that aren't given here. A pair of members is compared in the methods that have both. The methods disagree on it if two put it in opposite orders, each by more than any stated margin, and it's otherwise too close to tell if one is within that margin. Signs are counted likewise. A percentage is null where the mean size is within the margin. Agreement between methods doesn't show that they're right.", "quantities": [{"quantity": "the whole precursor's adsorption energy on the full layer, in eV", "methods_and_checks": ["Plane-wave PAW DFT on slabs in the DFT code. Learned potentials proposed the structures, r²SCAN+rVV10 converged them, and any other method is a single point on those. Energies have no zero-point terms. Each member has the fastest of its searched reactions, by transition-state theory at 250 °C and 10 Pa, so the sort can change along the series. A product can fall back until its by-product leaves, or until a further step uses it up, which is assumed to take a second. An H atom that splits off an arriving molecule on a metal is assumed not to return. The layer is one packing in a small periodic cell, on an ideal slab, and a missing molecule repeats in every cell. A real layer has a range of gaps, and boundaries and dirt, and can spread aside to make room. A co-reactant can also change it, as by hydrolysing a silane's remaining ligands. So these numbers don't say whether a real film grows. No barrier in a layer has been checked against a measurement. Forty cases on layers were searched again, from another seed and with twice the effort. In r²SCAN+rVV10, 76 bound states moved by 0.06 eV on average (5% of the binding), and three were lower by 0.2 to 0.9 eV. 126 reactions' tops moved by 0.15 eV (13% of their mean distance from the gas's level): 12 were lower by 0.2 to 1.3 eV, and 14 higher by 0.2 to 1.0. So the fastest rate at 250 °C moved over a hundredfold on 17 of 75 faces. Both searches share their potentials and their rules for sites, and can miss the same path. These are calculated steps on ideal slabs, and no forecast of whether or where a film grows, even where the methods agree. A rule that we built on such steps called 22 of 50 published cases of selective deposition rightly (44%), where always saying “no selectivity” gets 25."], "members": [{"member": "AcOH [acetic acid]", "note": "It's held by a transfer of charge, with no bond, and so this depends on its coverage.", "r²SCAN+rVV10": -0.72, "rev-vdW-DF2": -0.64, "optB88-vdW": -0.79}, {"member": "BuPO₃H₂ [butylphosphonic acid]", "note": "It's held by a transfer of charge, with no bond, and so this depends on its coverage.", "r²SCAN+rVV10": -0.83, "rev-vdW-DF2": -0.75, "optB88-vdW": -0.91}, {"member": "BuSH [butanethiol]", "note": "It binds more strongly beyond a barrier to its entry.", "r²SCAN+rVV10": -0.64, "rev-vdW-DF2": -0.57, "optB88-vdW": -0.76}, {"member": "EtOH [ethanol]", "note": "It's held by a transfer of charge, with no bond, and so this depends on its coverage.", "r²SCAN+rVV10": -0.72, "rev-vdW-DF2": -0.64, "optB88-vdW": -0.81}, {"member": "Hacac [acetylacetone (enol)]", "r²SCAN+rVV10": -1.2, "rev-vdW-DF2": -0.77, "optB88-vdW": -1.0}, {"member": "Si(nPr)(OMe)₃ [trimethoxy(propyl)silane]", "note": "It binds more strongly beyond a barrier to its entry. It's held by a transfer of charge, with no bond, and so this depends on its coverage.", "r²SCAN+rVV10": -1.01, "rev-vdW-DF2": -0.81, "optB88-vdW": -1.02}, {"member": "SiMe₂(NMe₂)₂ [bis(dimethylamino)dimethylsilane]", "note": "It binds more strongly beyond a barrier to its entry. It's held by a transfer of charge, with no bond, and so this depends on its coverage.", "r²SCAN+rVV10": -1.11, "rev-vdW-DF2": -0.83, "optB88-vdW": -1.05}, {"member": "SiMe₃(NMe₂) [(dimethylamino)trimethylsilane]", "note": "It binds more strongly beyond a barrier to its entry.", "r²SCAN+rVV10": -1.32, "rev-vdW-DF2": -0.74, "optB88-vdW": -0.98}, {"member": "aniline", "r²SCAN+rVV10": -3.25, "rev-vdW-DF2": -2.72, "optB88-vdW": -2.75}, {"member": "butanal", "r²SCAN+rVV10": -1.4, "rev-vdW-DF2": -1.09, "optB88-vdW": -1.36}]}, {"quantity": "the energy of the fastest reaction's top on the full layer, from the reactants, in eV", "methods_and_checks": ["Plane-wave PAW DFT on slabs in the DFT code. Learned potentials proposed the structures, r²SCAN+rVV10 converged them, and any other method is a single point on those. Energies have no zero-point terms. Each member has the fastest of its searched reactions, by transition-state theory at 250 °C and 10 Pa, so the sort can change along the series. A product can fall back until its by-product leaves, or until a further step uses it up, which is assumed to take a second. An H atom that splits off an arriving molecule on a metal is assumed not to return. The layer is one packing in a small periodic cell, on an ideal slab, and a missing molecule repeats in every cell. A real layer has a range of gaps, and boundaries and dirt, and can spread aside to make room. A co-reactant can also change it, as by hydrolysing a silane's remaining ligands. So these numbers don't say whether a real film grows. No barrier in a layer has been checked against a measurement. Forty cases on layers were searched again, from another seed and with twice the effort. In r²SCAN+rVV10, 76 bound states moved by 0.06 eV on average (5% of the binding), and three were lower by 0.2 to 0.9 eV. 126 reactions' tops moved by 0.15 eV (13% of their mean distance from the gas's level): 12 were lower by 0.2 to 1.3 eV, and 14 higher by 0.2 to 1.0. So the fastest rate at 250 °C moved over a hundredfold on 17 of 75 faces. Both searches share their potentials and their rules for sites, and can miss the same path. These are calculated steps on ideal slabs, and no forecast of whether or where a film grows, even where the methods agree. A rule that we built on such steps called 22 of 50 published cases of selective deposition rightly (44%), where always saying “no selectivity” gets 25."], "members": [{"member": "AcOH [acetic acid]", "note": "MoO₂Cl₂ → MoO₂Cl* + Cl*. Somewhere on its path inhibitors have moved across the face, with no barrier calculated for that.", "r²SCAN+rVV10": 0.66, "rev-vdW-DF2": 1.01, "optB88-vdW": 0.82}, {"member": "BuPO₃H₂ [butylphosphonic acid]", "note": "MoO₂Cl₂ → MoO₂Cl* + Cl*. Somewhere on its path inhibitors have moved across the face, with no barrier calculated for that. Somewhere on its path other bonds changed too, or an inhibitor was pushed up.", "rev-vdW-DF2": -0.2, "optB88-vdW": -0.26}, {"member": "BuSH [butanethiol]", "note": "MoO₂Cl₂ → MoOCl₂* + O*. Its top is a constrained structure, and no saddle. Somewhere on its path inhibitors have moved across the face, with no barrier calculated for that.", "r²SCAN+rVV10": 1.06, "rev-vdW-DF2": 1.47, "optB88-vdW": 1.28}, {"member": "EtOH [ethanol]", "note": "[C₂H₅O]* + MoO₂Cl₂ → Cl* + [C₂H₅O]MoO₂Cl, where the inhibitor's group is in square brackets. Its top is a constrained structure, and no saddle.", "r²SCAN+rVV10": -0.32, "rev-vdW-DF2": -0.02, "optB88-vdW": -0.25}, {"member": "Hacac [acetylacetone (enol)]", "note": "[C₅H₆O₂]H* + MoO₂Cl₂ → [C₅H₆O₂]MoOCl₂(OH)*, where the inhibitor's group is in square brackets.", "r²SCAN+rVV10": -1.24, "rev-vdW-DF2": -0.75, "optB88-vdW": -0.92}, {"member": "Si(nPr)(OMe)₃ [trimethoxy(propyl)silane]", "note": "MoO₂Cl₂ → MoOCl₂* + O*. Its top is a constrained structure, and no saddle. Somewhere on its path inhibitors have moved across the face, with no barrier calculated for that.", "r²SCAN+rVV10": -1.29, "rev-vdW-DF2": -0.63, "optB88-vdW": -0.68}, {"member": "SiMe₂(NMe₂)₂ [bis(dimethylamino)dimethylsilane]", "note": "MoO₂Cl₂ → MoO₂Cl₂*, between the inhibitors. Its top is a constrained structure, and no saddle. Somewhere on its path inhibitors have moved across the face, with no barrier calculated for that.", "r²SCAN+rVV10": -0.92, "rev-vdW-DF2": -0.65, "optB88-vdW": -0.84}, {"member": "SiMe₃(NMe₂) [(dimethylamino)trimethylsilane]", "note": "MoO₂Cl₂ → MoO₂Cl₂*, between the inhibitors. Its top is a constrained structure, and no saddle. Somewhere on its path inhibitors have moved across the face, with no barrier calculated for that.", "r²SCAN+rVV10": -0.75, "rev-vdW-DF2": -0.4, "optB88-vdW": -0.69}, {"member": "aniline", "note": "MoO₂Cl₂ → MoO₂Cl* + Cl*. It's taken to have no barrier, which DFT didn't test."}, {"member": "butanal", "note": "[C₄H₇O]* + MoO₂Cl₂ → Cl* + [C₄H₇O]MoO₂Cl*, where the inhibitor's group is in square brackets. Its top is a constrained structure, and no saddle.", "r²SCAN+rVV10": -1.8, "rev-vdW-DF2": -1.49, "optB88-vdW": -1.82}]}, {"quantity": "the whole precursor's adsorption energy on the layer with one molecule missing, in eV", "methods_and_checks": ["Plane-wave PAW DFT on slabs in the DFT code. Learned potentials proposed the structures, r²SCAN+rVV10 converged them, and any other method is a single point on those. Energies have no zero-point terms. Each member has the fastest of its searched reactions, by transition-state theory at 250 °C and 10 Pa, so the sort can change along the series. A product can fall back until its by-product leaves, or until a further step uses it up, which is assumed to take a second. An H atom that splits off an arriving molecule on a metal is assumed not to return. The layer is one packing in a small periodic cell, on an ideal slab, and a missing molecule repeats in every cell. A real layer has a range of gaps, and boundaries and dirt, and can spread aside to make room. A co-reactant can also change it, as by hydrolysing a silane's remaining ligands. So these numbers don't say whether a real film grows. No barrier in a layer has been checked against a measurement. Forty cases on layers were searched again, from another seed and with twice the effort. In r²SCAN+rVV10, 76 bound states moved by 0.06 eV on average (5% of the binding), and three were lower by 0.2 to 0.9 eV. 126 reactions' tops moved by 0.15 eV (13% of their mean distance from the gas's level): 12 were lower by 0.2 to 1.3 eV, and 14 higher by 0.2 to 1.0. So the fastest rate at 250 °C moved over a hundredfold on 17 of 75 faces. Both searches share their potentials and their rules for sites, and can miss the same path. These are calculated steps on ideal slabs, and no forecast of whether or where a film grows, even where the methods agree. A rule that we built on such steps called 22 of 50 published cases of selective deposition rightly (44%), where always saying “no selectivity” gets 25."], "members": [{"member": "AcOH [acetic acid]", "note": "It's held by a transfer of charge, with no bond, and so this depends on its coverage.", "r²SCAN+rVV10": -0.69, "rev-vdW-DF2": -0.62, "optB88-vdW": -0.77}, {"member": "BuPO₃H₂ [butylphosphonic acid]", "r²SCAN+rVV10": -2.64, "rev-vdW-DF2": -1.94, "optB88-vdW": -2.06}, {"member": "BuSH [butanethiol]", "note": "It binds more strongly beyond a barrier to its entry. It's held by a transfer of charge, with no bond, and so this depends on its coverage.", "r²SCAN+rVV10": -0.99, "rev-vdW-DF2": -0.82, "optB88-vdW": -1.06}, {"member": "EtOH [ethanol]", "note": "It binds more strongly beyond a barrier to its entry. It's held by a transfer of charge, with no bond, and so this depends on its coverage.", "r²SCAN+rVV10": -0.69, "rev-vdW-DF2": -0.6, "optB88-vdW": -0.76}, {"member": "Hacac [acetylacetone (enol)]", "r²SCAN+rVV10": -2.75, "rev-vdW-DF2": -2.23, "optB88-vdW": -2.24}, {"member": "Si(nPr)(OMe)₃ [trimethoxy(propyl)silane]", "r²SCAN+rVV10": -3.42, "rev-vdW-DF2": -2.89, "optB88-vdW": -2.95}, {"member": "SiMe₂(NMe₂)₂ [bis(dimethylamino)dimethylsilane]", "r²SCAN+rVV10": -3.65, "rev-vdW-DF2": -3.08, "optB88-vdW": -3.11}, {"member": "SiMe₃(NMe₂) [(dimethylamino)trimethylsilane]", "r²SCAN+rVV10": -3.6, "rev-vdW-DF2": -3.08, "optB88-vdW": -3.13}, {"member": "aniline", "r²SCAN+rVV10": -3.11, "rev-vdW-DF2": -2.61, "optB88-vdW": -2.6}, {"member": "butanal", "r²SCAN+rVV10": -3.28, "rev-vdW-DF2": -2.73, "optB88-vdW": -2.78}]}, {"quantity": "the energy of the fastest reaction's top on the layer with one molecule missing, from the reactants, in eV", "methods_and_checks": ["Plane-wave PAW DFT on slabs in the DFT code. Learned potentials proposed the structures, r²SCAN+rVV10 converged them, and any other method is a single point on those. Energies have no zero-point terms. Each member has the fastest of its searched reactions, by transition-state theory at 250 °C and 10 Pa, so the sort can change along the series. A product can fall back until its by-product leaves, or until a further step uses it up, which is assumed to take a second. An H atom that splits off an arriving molecule on a metal is assumed not to return. The layer is one packing in a small periodic cell, on an ideal slab, and a missing molecule repeats in every cell. A real layer has a range of gaps, and boundaries and dirt, and can spread aside to make room. A co-reactant can also change it, as by hydrolysing a silane's remaining ligands. So these numbers don't say whether a real film grows. No barrier in a layer has been checked against a measurement. Forty cases on layers were searched again, from another seed and with twice the effort. In r²SCAN+rVV10, 76 bound states moved by 0.06 eV on average (5% of the binding), and three were lower by 0.2 to 0.9 eV. 126 reactions' tops moved by 0.15 eV (13% of their mean distance from the gas's level): 12 were lower by 0.2 to 1.3 eV, and 14 higher by 0.2 to 1.0. So the fastest rate at 250 °C moved over a hundredfold on 17 of 75 faces. Both searches share their potentials and their rules for sites, and can miss the same path. These are calculated steps on ideal slabs, and no forecast of whether or where a film grows, even where the methods agree. A rule that we built on such steps called 22 of 50 published cases of selective deposition rightly (44%), where always saying “no selectivity” gets 25."], "members": [{"member": "AcOH [acetic acid]", "note": "[C₂H₃O₂]* + MoO₂Cl₂ → Cl* + [C₂H₃O₂]MoO₂Cl*, where the inhibitor's group is in square brackets. Its top is a constrained structure, and no saddle.", "r²SCAN+rVV10": -0.61, "rev-vdW-DF2": -0.38, "optB88-vdW": -0.58}, {"member": "BuPO₃H₂ [butylphosphonic acid]", "note": "MoO₂Cl₂ → MoO₂Cl* + Cl*. Its top is a constrained structure, and no saddle.", "r²SCAN+rVV10": -2.33, "rev-vdW-DF2": -1.8, "optB88-vdW": -1.8}, {"member": "BuSH [butanethiol]", "note": "MoO₂Cl₂ → MoO₂Cl₂*, between the inhibitors. Its top is a constrained structure, and no saddle.", "r²SCAN+rVV10": -0.53, "rev-vdW-DF2": -0.34, "optB88-vdW": -0.55}, {"member": "EtOH [ethanol]", "note": "[C₂H₅O]* + MoO₂Cl₂ → Cl* + [C₂H₅O]MoO₂Cl, where the inhibitor's group is in square brackets. It's taken to have no barrier, which DFT didn't test."}, {"member": "Hacac [acetylacetone (enol)]", "note": "MoO₂Cl₂ → MoO₂Cl* + Cl*. It's taken to have no barrier, which DFT didn't test."}, {"member": "Si(nPr)(OMe)₃ [trimethoxy(propyl)silane]", "note": "MoO₂Cl₂ → MoO₂Cl* + Cl*. It's taken to have no barrier, which DFT didn't test."}, {"member": "SiMe₂(NMe₂)₂ [bis(dimethylamino)dimethylsilane]", "note": "MoO₂Cl₂ → MoO₂Cl* + Cl*. It's taken to have no barrier, which DFT didn't test."}, {"member": "SiMe₃(NMe₂) [(dimethylamino)trimethylsilane]", "note": "MoO₂Cl₂ → MoO₂Cl* + Cl*. It's taken to have no barrier, which DFT didn't test."}, {"member": "aniline", "note": "MoO₂Cl₂ → MoO₂Cl* + Cl*. It's taken to have no barrier, which DFT didn't test."}, {"member": "butanal", "note": "MoO₂Cl₂ → MoO₂Cl* + Cl*. It's taken to have no barrier, which DFT didn't test. Somewhere on its path inhibitors have moved across the face, with no barrier calculated for that."}]}]}